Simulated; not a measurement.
{"material": "F-43m BP(110) on Amm2 BaTiO₃(010)", "family": "junctions of semiconductors and insulators", "design": {"substrate": "BaTiO3 Amm2", "film": "BP", "fit": 1}, "method": "One abrupt interface between two stoichiometric slabs in vacuum, at 0 K, with the film strained to the substrate. Indices are on the axes of each space group's standard setting. Each crystal was relaxed beforehand in r²SCAN+rVV10 in VASP. The learned potential PET-MAD ranked its faces and endings, and with D3 chose the arrangement, and but for magnetic metals and some other magnets set the film's thinning and inner displacements and each slab's far face, which DFT holds as they are. r²SCAN+rVV10 in our DFT code (PAW, 480 eV, dipole correction) relaxed up to 6 Å on each side of the interface, and the same atoms of each slab alone, for up to three pairs of endings. The values are those of the pair with the highest work of separation less the cost of its two cuts, which is the potential's less what the bare slabs gain in DFT. Band edges are those of the unstrained bulk crystals in HSE06, plus any spin–orbit shift from r²SCAN in VASP, lined up by the atoms' potentials in each slab's middle, and followed to the interface along any field there.", "check_against_measurements": {"summary": "The valence offsets were compared with published measurements on 103 pairs, whatever face was measured, and the conduction offsets on 40, many of them derived from measured gaps. They were 0.91 and 0.93 eV off (root mean square). Half of the valence offsets were within 0.38 eV, but 19 missed by over 1 eV, and the worst by 3.9 eV. Sorted afterwards, those with a face that is said to be made neutral by a partly filled plane, or with a warning of a field, did no better than predicting no change, and those with a gap of over 6 eV were about 1.2 eV off. The work and the dipole are unchecked. About a fifth of the library was added after this comparison: most of its magnets, ordered alloys and semimetals, every crystal of over 24 atoms, and those with Pr, Nd or a noble gas.", "properties": {"valence offset": {"bar": "missed, with a mean error in a change of 0.92 eV, against a bar of 0.35 and 1.76 for predicting no change", "least_change_taken_as_resolved": "0.95 eV"}, "conduction offset": {"bar": "missed, with a mean error in a change of 0.70 eV, against a bar of 0.35 and 1.42 for predicting no change", "least_change_taken_as_resolved": "0.95 eV"}}}, "known_limit": "Our DFT code often warns that a k-mesh, which is shifted off Γ, lacks the crystal's symmetry. For 107 bulk crystals with that warning, the HSE06 gaps were within 0.1 eV of VASP's. Its effect on the slabs is untested.", "warnings": ["Nothing tests how far the two crystals would react in time, or whether this interface could be grown. Other faces, endings or oxygen contents can give very different values."], "caution": "Some of these results are doubtful; see the notes after them.", "substrate": {"formula": "BaTiO3", "space_group": "Amm2", "lattice_lengths_A": [3.972, 5.668, 5.683], "face": "(010)", "cells_in_the_ending": 1, "outer_planes_before_relaxing": "O, BaTiO at 1.4 Å, O₂ at 2.8 Å (the cut goes through a plane of O₂, and leaves it partly filled, with O)", "on_the_relaxed_bare_face": "each element's outermost atom lies at a depth of 0.0 Å for O, 1.1 Å for Ba and 1.2 Å for Ti", "hse06_gap_eV": 3.52, "r2scan_rvv10_gap_without_spin_orbit_coupling_eV": 2.44, "spin_orbit_coupling_included": true, "bare_ionisation_energy_eV": 6.99, "bare_electron_affinity_eV": 3.48}, "film": {"formula": "BP", "space_group": "F-43m", "lattice_lengths_A": [4.527, 4.527, 4.527], "face": "(110)", "cells_in_the_ending": 1, "outer_planes_before_relaxing": "BP, BP at 1.6 Å", "on_the_relaxed_bare_face": "each element's outermost atom lies at a depth of 0.0 Å for P and 0.5 Å for B", "note": "The lattice lengths are the unstrained crystal's, and the bare levels the strained film's.", "hse06_gap_eV": 1.95, "r2scan_rvv10_gap_without_spin_orbit_coupling_eV": 1.38, "spin_orbit_coupling_included": false, "bare_ionisation_energy_eV": 6.25, "bare_electron_affinity_eV": 4.3}, "fit": "3 cells of BP(110) on 2 of BaTiO₃(010), with [1-1-2] along [001], in 45.1 Å² and 154 atoms; the film is strained by +2.5% and +1.3% in the plane and −0.4% along its normal", "values": {"valence_offset_eV": 2.72, "conduction_offset_eV": 1.16, "work_of_separation_J_per_m2": 1.53, "shortest_distance_across_A": 1.44, "interface_dipole_eV": 1.98, "alignment": "staggered (type II), with the lower conduction edge in BaTiO₃ and the higher valence edge in BP"}, "standard_errors": {}, "definitions": {"valence_offset_eV": "The film's valence edge less the substrate's.", "conduction_offset_eV": "The film's conduction edge less the substrate's.", "work_of_separation_J_per_m2": "The energy to part the interface into two relaxed slabs, with the film still strained.", "shortest_distance_across_A": "The shortest distance between an atom of the substrate and one of the film.", "interface_dipole_eV": "How far joining raises the film's levels against the substrate's, from where a common vacuum level puts them."}, "search": ["the learned potential PET-MAD, with D3's dispersion, relaxed 32 placings, and has a work of separation of 1.61 J/m² for this one", "BaTiO₃ ends, before relaxing and in one cell of its face, in O, BaTiO at 1.4 Å, O₂ at 2.8 Å (the cut goes through a plane of O₂, and leaves it partly filled, with O)", "BP ends, before relaxing and in one cell of its face, in BP, BP at 1.6 Å"], "other_endings": [], "bonding": "shortest distance across 1.44 Å (B–O, the film's atom first); contacts within 1.17 times their covalent radii and 0.7 Å of both atoms' shortest: B–O 4.4 per nm² at 1.44–1.47 Å, B–Ba 2.2 per nm² at 3.11 Å, P–Ba 4.4 per nm² at 3.15–3.20 Å", "structure": {"cell_A": [[0.0, 5.683, 0.0], [-7.943, 0.0, 0.0], [0.0, 0.0, 56.0]], "symbols": "O Ba Ti O O O Ba Ti O O O Ba Ti O O O Ba Ti O O O Ba Ti O O O Ba Ti O O O Ba Ti O O O Ba Ti O O O Ba Ti O O O Ba Ti O O O Ba Ti O O O Ba Ti O O O Ba Ti O O O Ba Ti O O B P B P B P B P B P B P B P B P B P B P B P B P B P B P B P B P B P B P B P B P B P B P B P B P B P B P B P B P B P B P B P B P B P B P B P B P B P B P B P B P B P B P", "substrate_atoms": 70, "positions_from_the_learned_potential_A": [[-1.99, 1.42, 7.16], [-3.97, 0.01, 8.22], [-1.98, 2.63, 8.4], [-3.98, 3.01, 8.32], [-1.99, 1.51, 9.82], [-1.99, 4.43, 9.7], [-3.97, 2.85, 11.2], [-1.98, 5.6, 11.15], [-3.97, 0.06, 11.15], [-1.99, 4.35, 12.56], [-1.99, 1.51, 12.61], [-3.97, 0.01, 14.0], [-1.99, 2.78, 14.0], [-3.97, 2.92, 14.0], [-1.99, 1.51, 15.4], [-1.99, 4.35, 15.44], [-3.97, 2.85, 16.84], [-1.99, 5.62, 16.84], [-3.97, 0.08, 16.84], [-1.99, 4.35, 18.23], [-1.99, 1.51, 18.28], [-3.97, 0.01, 19.67], [-1.99, 2.78, 19.67], [-3.97, 2.92, 19.67], [-1.98, 1.5, 21.09], [-1.97, 4.35, 21.16], [-3.99, 2.88, 22.5], [-2.07, 5.65, 22.51], [-3.94, 0.07, 22.52], [-1.98, 4.42, 23.98], [-2.02, 1.5, 23.93], [-3.95, 0.04, 25.55], [-2.02, 2.8, 25.2], [-3.87, 2.98, 25.33], [-1.75, 1.64, 26.68], [-5.96, 1.42, 7.16], [-7.94, 0.01, 8.22], [-5.95, 2.63, 8.4], [-0.0, 3.01, 8.32], [-5.96, 1.51, 9.82], [-5.96, 4.43, 9.7], [-7.94, 2.85, 11.2], [-5.95, 5.6, 11.15], [-0.0, 0.06, 11.15], [-5.96, 4.35, 12.56], [-5.96, 1.51, 12.61], [0.0, 0.01, 14.0], [-5.96, 2.78, 14.0], [0.0, 2.92, 14.0], [-5.96, 1.51, 15.4], [-5.96, 4.35, 15.44], [0.0, 2.85, 16.84], [-5.96, 5.62, 16.84], [0.0, 0.08, 16.84], [-5.96, 4.35, 18.23], [-5.96, 1.51, 18.28], [0.0, 0.01, 19.67], [-5.96, 2.78, 19.67], [0.0, 2.92, 19.67], [-5.95, 1.5, 21.12], [-5.95, 4.36, 21.17], [-0.02, 2.89, 22.44], [-6.0, 0.03, 22.5], [-7.88, 0.09, 22.55], [-5.89, 4.35, 23.96], [-5.86, 1.42, 24.08], [-0.03, 0.08, 25.34], [-6.07, 2.99, 25.21], [-7.91, 2.9, 25.08], [-6.26, 3.85, 26.82], [-4.62, 3.47, 48.39], [-3.83, 5.18, 48.84], [-4.48, 0.45, 47.17], [-3.79, 2.3, 47.15], [-4.48, 3.3, 45.55], [-3.82, 5.18, 45.56], [-4.48, 0.45, 43.96], [-3.81, 2.34, 43.96], [-4.48, 3.29, 42.37], [-3.81, 5.18, 42.37], [-4.48, 0.45, 40.78], [-3.81, 2.34, 40.78], [-4.48, 3.29, 39.18], [-3.81, 5.18, 39.18], [-4.48, 0.45, 37.59], [-3.81, 2.34, 37.59], [-4.48, 3.29, 36.0], [-3.81, 5.18, 36.0], [-4.48, 0.45, 34.4], [-3.81, 2.34, 34.4], [-4.48, 3.3, 32.83], [-3.81, 5.18, 32.82], [-4.47, 0.46, 31.24], [-3.81, 2.34, 31.26], [-4.52, 3.32, 29.71], [-3.76, 5.13, 29.65], [-4.62, 0.66, 28.49], [-3.82, 2.3, 28.26], [-7.26, 1.57, 48.39], [-6.48, 3.29, 48.84], [-7.13, 4.23, 47.17], [-6.44, 0.4, 47.15], [-7.13, 1.4, 45.55], [-6.47, 3.29, 45.56], [-7.13, 4.24, 43.96], [-6.46, 0.44, 43.96], [-7.13, 1.4, 42.37], [-6.46, 3.29, 42.37], [-7.13, 4.24, 40.78], [-6.46, 0.44, 40.78], [-7.13, 1.4, 39.18], [-6.46, 3.29, 39.18], [-7.13, 4.24, 37.59], [-6.46, 0.44, 37.59], [-7.13, 1.4, 36.0], [-6.46, 3.29, 36.0], [-7.13, 4.24, 34.4], [-6.46, 0.44, 34.4], [-7.12, 1.41, 32.82], [-6.46, 3.29, 32.81], [-7.13, 4.26, 31.22], [-6.46, 0.46, 31.23], [-7.13, 1.45, 29.65], [-6.47, 3.31, 29.65], [-7.0, 4.28, 28.0], [-6.45, 0.52, 28.07], [-1.97, 5.36, 48.39], [-1.19, 1.39, 48.84], [-1.83, 2.34, 47.17], [-1.15, 4.19, 47.15], [-1.83, 5.19, 45.55], [-1.17, 1.39, 45.56], [-1.83, 2.35, 43.96], [-1.17, 4.23, 43.96], [-1.83, 5.19, 42.37], [-1.17, 1.39, 42.37], [-1.83, 2.35, 40.78], [-1.17, 4.23, 40.78], [-1.83, 5.19, 39.18], [-1.17, 1.39, 39.18], [-1.83, 2.35, 37.59], [-1.17, 4.23, 37.59], [-1.83, 5.19, 36.0], [-1.17, 1.39, 36.0], [-1.83, 2.35, 34.4], [-1.17, 4.23, 34.4], [-1.83, 5.18, 32.8], [-1.16, 1.39, 32.8], [-1.82, 2.33, 31.19], [-1.16, 4.22, 31.19], [-1.78, 5.14, 29.55], [-1.15, 1.35, 29.59], [-1.86, 2.29, 27.99], [-1.15, 4.17, 27.91]], "relaxed_positions_A": [[-1.99, 1.42, 7.16], [-3.97, 0.01, 8.22], [-1.98, 2.63, 8.4], [-3.98, 3.01, 8.32], [-1.99, 1.51, 9.82], [-1.99, 4.43, 9.7], [-3.97, 2.85, 11.2], [-1.98, 5.6, 11.15], [-3.97, 0.06, 11.15], [-1.99, 4.35, 12.56], [-1.99, 1.51, 12.61], [-3.97, 0.01, 14.0], [-1.99, 2.78, 14.0], [-3.97, 2.92, 14.0], [-1.99, 1.51, 15.4], [-1.99, 4.35, 15.44], [-3.97, 2.85, 16.84], [-1.99, 5.62, 16.84], [-3.97, 0.08, 16.84], [-1.99, 4.35, 18.23], [-1.99, 1.51, 18.28], [-3.97, 0.01, 19.67], [-1.99, 2.78, 19.67], [-3.97, 2.92, 19.67], [-1.98, 1.5, 21.08], [-1.97, 4.34, 21.14], [-3.99, 2.87, 22.5], [-2.06, 5.64, 22.5], [-3.94, 0.05, 22.51], [-1.98, 4.4, 23.97], [-2.01, 1.48, 23.91], [-3.95, 0.02, 25.54], [-2.01, 2.78, 25.19], [-3.88, 2.96, 25.27], [-1.76, 1.64, 26.67], [-5.96, 1.42, 7.16], [-7.94, 0.01, 8.22], [-5.95, 2.63, 8.4], [-0.0, 3.01, 8.32], [-5.96, 1.51, 9.82], [-5.96, 4.43, 9.7], [-7.94, 2.85, 11.2], [-5.95, 5.6, 11.15], [-0.0, 0.06, 11.15], [-5.96, 4.35, 12.56], [-5.96, 1.51, 12.61], [0.0, 0.01, 14.0], [-5.96, 2.78, 14.0], [0.0, 2.92, 14.0], [-5.96, 1.51, 15.4], [-5.96, 4.35, 15.44], [0.0, 2.85, 16.84], [-5.96, 5.62, 16.84], [0.0, 0.08, 16.84], [-5.96, 4.35, 18.23], [-5.96, 1.51, 18.28], [0.0, 0.01, 19.67], [-5.96, 2.78, 19.67], [0.0, 2.92, 19.67], [-5.95, 1.49, 21.11], [-5.95, 4.35, 21.14], [-0.01, 2.88, 22.45], [-6.0, 0.03, 22.5], [-7.89, 0.07, 22.53], [-5.91, 4.33, 23.95], [-5.88, 1.4, 24.05], [-0.03, 0.07, 25.34], [-6.05, 2.97, 25.21], [-7.91, 2.87, 25.09], [-6.26, 3.89, 26.8], [-4.61, 3.5, 48.39], [-3.83, 5.21, 48.85], [-4.47, 0.47, 47.17], [-3.79, 2.33, 47.16], [-4.48, 3.32, 45.56], [-3.82, 5.21, 45.56], [-4.48, 0.48, 43.97], [-3.81, 2.37, 43.97], [-4.48, 3.32, 42.38], [-3.81, 5.21, 42.38], [-4.48, 0.48, 40.78], [-3.81, 2.37, 40.78], [-4.48, 3.32, 39.19], [-3.81, 5.21, 39.19], [-4.48, 0.48, 37.6], [-3.81, 2.37, 37.6], [-4.48, 3.32, 36.0], [-3.81, 5.21, 36.0], [-4.48, 0.48, 34.41], [-3.81, 2.37, 34.41], [-4.48, 3.32, 32.83], [-3.81, 5.2, 32.82], [-4.48, 0.49, 31.24], [-3.81, 2.37, 31.25], [-4.52, 3.34, 29.7], [-3.76, 5.15, 29.64], [-4.62, 0.69, 28.51], [-3.83, 2.35, 28.19], [-7.26, 1.6, 48.39], [-6.48, 3.32, 48.85], [-7.12, 4.26, 47.17], [-6.44, 0.43, 47.16], [-7.13, 1.43, 45.56], [-6.46, 3.31, 45.56], [-7.12, 4.27, 43.97], [-6.46, 0.47, 43.97], [-7.12, 1.43, 42.38], [-6.46, 3.31, 42.38], [-7.12, 4.27, 40.78], [-6.46, 0.47, 40.78], [-7.12, 1.43, 39.19], [-6.46, 3.31, 39.19], [-7.12, 4.27, 37.6], [-6.46, 0.47, 37.6], [-7.12, 1.43, 36.0], [-6.46, 3.31, 36.0], [-7.12, 4.27, 34.41], [-6.46, 0.47, 34.41], [-7.12, 1.43, 32.82], [-6.46, 3.32, 32.81], [-7.13, 4.29, 31.22], [-6.47, 0.49, 31.22], [-7.14, 1.48, 29.66], [-6.48, 3.34, 29.64], [-7.0, 4.3, 27.97], [-6.45, 0.57, 28.05], [-1.96, 5.39, 48.39], [-1.18, 1.42, 48.85], [-1.83, 2.37, 47.17], [-1.14, 4.22, 47.16], [-1.83, 5.22, 45.56], [-1.17, 1.42, 45.56], [-1.83, 2.37, 43.97], [-1.16, 4.26, 43.97], [-1.83, 5.22, 42.38], [-1.16, 1.42, 42.38], [-1.83, 2.37, 40.78], [-1.16, 4.26, 40.78], [-1.83, 5.22, 39.19], [-1.16, 1.42, 39.19], [-1.83, 2.37, 37.6], [-1.16, 4.26, 37.6], [-1.83, 5.22, 36.0], [-1.16, 1.42, 36.0], [-1.83, 2.37, 34.41], [-1.16, 4.26, 34.41], [-1.83, 5.21, 32.8], [-1.17, 1.41, 32.8], [-1.83, 2.35, 31.19], [-1.16, 4.24, 31.19], [-1.78, 5.16, 29.55], [-1.16, 1.37, 29.59], [-1.88, 2.29, 27.99], [-1.16, 4.18, 27.89]], "largest_force_eV_per_A": 0.076}, "notes_on_the_results": {"warnings": ["The slab of BaTiO₃ carries a field, by which its levels are put 0.12 eV lower at the interface than in its middle. The values are less sure for that.", "BaTiO₃'s bare levels, and so the dipole, are those of its partly filled plane, and may be far from a real surface's. So may the line-up, where the crystals hardly bond.", "The joined cell has rearranged, moving an atom of O in BaTiO₃ by 2.4 Å, and another search could end elsewhere."]}, "run_times": ["structure search with the learned potential PET-MAD and D3 (154 atoms): 647 s on 16 vCPUs (AMD EPYC).", "r²SCAN+rVV10 potentials and edges of a bulk crystal in our DFT code, 2 runs (2 to 5 atoms): 6 to 17 s each on 16 vCPUs (Intel Xeon).", "HSE06 band edges of a bulk crystal in our DFT code, 2 runs (2 to 5 atoms): 7 to 19 s each on 16 vCPUs (Intel Xeon).", "r²SCAN+rVV10 relaxation of a slab in our DFT code, 3 runs (70 to 154 atoms): 74 to 255 s each on 16 vCPUs (AMD EPYC).", "r²SCAN+rVV10 single point of a slab in our DFT code, 3 runs (70 to 154 atoms): 31 to 161 s each on 16 vCPUs (AMD EPYC)."]}